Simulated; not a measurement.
{"series": "Zn clusters on bare TiN(111), ending in Ti", "what_changes": "the number of atoms", "about": "These values are gathered from the members' own records, and the series may have further members that aren't given here. A pair of members is compared in the methods that have both. The methods disagree on it if two put it in opposite orders, each by more than any stated margin, and it's otherwise too close to tell if one is within that margin. Signs are counted likewise. A percentage is null where the mean size is within the margin. Agreement between methods doesn't show that they're right.", "quantities": [{"quantity": "heaped less flat, for the whole cluster (positive if flat is lower), in eV", "methods_and_checks": ["Slab DFT in our DFT code, on the lowest flat and heaped clusters that a search with learned potentials and DFT found. Each semilocal method relaxed those, and any hybrid's or VASP's values are single points. A positive binding is a gain. One that breaks or much stretches a bond of the slab counts as reacted, and is used only where no other was found, or where most clusters react. A cluster is heaped if an atom sits on top of others, or stands over 1.2 Å above one and clearly further from the slab, so an upright one counts. Any other is called flat, and can be tilted, puckered or even three-dimensional. Either may be a saddle. This method missed our own marks against measurements. In r²SCAN+rVV10, dimers' binding on metals had a median error of 47% (0.09 eV; always guessing the measured median gives 34%), too strong in 6 of 14, with the right sign in 10 of 11 changes over 0.1 eV. Lone atoms' binding, nearly all on metals, had a median error of 26% (0.53 eV; always guessing the measured median gives 15%), too strong in 21 of 26, with the right sign in 48 of 62 changes over 0.1 eV. Whether the flat cluster of six is the lower gave the observed wetting in 50 of 59 pairs, and wrongly said 'wets' in 9 and 'does not wet' in 0, while guessing that metals alone are wetted gets 50. No nitride, silica or passivated face was among these. The search can miss a form's lowest cluster, and the slab, its mesh or a sheet's cell can be too small. A search of twice the effort from another seed, on 25 random pairs whose surface mostly stays intact, ended over 0.1 eV lower for 8 of 129 structures and as much higher for 1 (by at most 1.2 eV, or 11% of that one's binding against free atoms). It found 6 forms that the first hadn't, and missed 3. With a denser mesh (and a metal one layer thicker) or a wider sheet, the binding per atom of 12 clusters of four against free atoms moved by at most 0.09 eV (2%). Heaped less flat moved by at most 0.11 eV (10% of its mean size), but for one case whose new search missed the lowest heap, by 2.0 eV."], "members": [{"member": "2 atoms", "note": "Its own record lists doubts.", "PBEsol": 1.41, "r²SCAN+rVV10": 1.41, "RPBE": 0.97}, {"member": "4 atoms", "note": "Its own record lists doubts.", "PBEsol": 1.02, "r²SCAN+rVV10": 1.02, "RPBE": 0.78}, {"member": "5 atoms", "note": "Its own record lists doubts.", "PBEsol": 1.09, "r²SCAN+rVV10": 1.12, "RPBE": 0.86}, {"member": "6 atoms", "note": "Its own record lists doubts.", "PBEsol": 0.86, "r²SCAN+rVV10": 0.91, "RPBE": 0.71}], "agreement": {"margin": 0.05, "all methods": {"on_each_member's_sign": {"agree": 4, "disagree": 0}, "on_each_pair's_order": {"agree": 6, "disagree": 0}}, "r²SCAN+rVV10 against PBEsol": {"on_each_member's_sign": {"agree": 4, "disagree": 0}, "on_each_pair's_order": {"agree": 6, "disagree": 0}, "mean_difference": 0.02, "mean_absolute_difference_as_percent_of_the_mean_size": 1.8, "mean_absolute_difference_in_changes_between_members_as_percent_of_their_mean_size": 10.5}, "RPBE against PBEsol": {"on_each_member's_sign": {"agree": 4, "disagree": 0}, "on_each_pair's_order": {"agree": 6, "disagree": 0}, "mean_difference": -0.265, "mean_absolute_difference_as_percent_of_the_mean_size": 24.2, "mean_absolute_difference_in_changes_between_members_as_percent_of_their_mean_size": 51.2}}}, {"quantity": "binding of the last atom, against a lone adatom, in eV", "methods_and_checks": ["Slab DFT in our DFT code, on the lowest flat and heaped clusters that a search with learned potentials and DFT found. Each semilocal method relaxed those, and any hybrid's or VASP's values are single points. A positive binding is a gain. One that breaks or much stretches a bond of the slab counts as reacted, and is used only where no other was found, or where most clusters react. A cluster is heaped if an atom sits on top of others, or stands over 1.2 Å above one and clearly further from the slab, so an upright one counts. Any other is called flat, and can be tilted, puckered or even three-dimensional. Either may be a saddle. This method missed our own marks against measurements. In r²SCAN+rVV10, dimers' binding on metals had a median error of 47% (0.09 eV; always guessing the measured median gives 34%), too strong in 6 of 14, with the right sign in 10 of 11 changes over 0.1 eV. Lone atoms' binding, nearly all on metals, had a median error of 26% (0.53 eV; always guessing the measured median gives 15%), too strong in 21 of 26, with the right sign in 48 of 62 changes over 0.1 eV. Whether the flat cluster of six is the lower gave the observed wetting in 50 of 59 pairs, and wrongly said 'wets' in 9 and 'does not wet' in 0, while guessing that metals alone are wetted gets 50. No nitride, silica or passivated face was among these. The search can miss a form's lowest cluster, and the slab, its mesh or a sheet's cell can be too small. A search of twice the effort from another seed, on 25 random pairs whose surface mostly stays intact, ended over 0.1 eV lower for 8 of 129 structures and as much higher for 1 (by at most 1.2 eV, or 11% of that one's binding against free atoms). It found 6 forms that the first hadn't, and missed 3. With a denser mesh (and a metal one layer thicker) or a wider sheet, the binding per atom of 12 clusters of four against free atoms moved by at most 0.09 eV (2%). Heaped less flat moved by at most 0.11 eV (10% of its mean size), but for one case whose new search missed the lowest heap, by 2.0 eV."], "members": [{"member": "2 atoms", "note": "Its own record lists doubts.", "PBEsol": 0.15, "r²SCAN+rVV10": 0.16, "RPBE": 0.08}, {"member": "3 atoms", "note": "Its own record lists doubts.", "PBEsol": 0.22, "r²SCAN+rVV10": 0.22, "RPBE": 0.15}, {"member": "4 atoms", "note": "Its own record lists doubts.", "PBEsol": 0.32, "r²SCAN+rVV10": 0.36, "RPBE": 0.1}, {"member": "5 atoms", "note": "Its own record lists doubts.", "PBEsol": 0.38, "r²SCAN+rVV10": 0.39, "RPBE": 0.23}, {"member": "6 atoms", "note": "Its own record lists doubts.", "PBEsol": 0.42, "r²SCAN+rVV10": 0.47, "RPBE": 0.29}], "agreement": {"margin": 0.05, "all methods": {"on_each_member's_sign": {"agree": 5, "disagree": 0}, "on_each_pair's_order": {"agree": 6, "disagree": 0, "too_close_to_tell": 4}}, "r²SCAN+rVV10 against PBEsol": {"on_each_member's_sign": {"agree": 5, "disagree": 0}, "on_each_pair's_order": {"agree": 8, "disagree": 0, "too_close_to_tell": 2}, "mean_difference": 0.022, "mean_absolute_difference_as_percent_of_the_mean_size": 7.4, "mean_absolute_difference_in_changes_between_members_as_percent_of_their_mean_size": 18.6}, "RPBE against PBEsol": {"on_each_member's_sign": {"agree": 5, "disagree": 0}, "on_each_pair's_order": {"agree": 7, "disagree": 0, "too_close_to_tell": 3}, "mean_difference": -0.128, "mean_absolute_difference_as_percent_of_the_mean_size": 43.0, "mean_absolute_difference_in_changes_between_members_as_percent_of_their_mean_size": 54.3}}}, {"quantity": "energy per atom over the bulk metal, in eV", "methods_and_checks": ["Slab DFT in our DFT code, on the lowest flat and heaped clusters that a search with learned potentials and DFT found. Each semilocal method relaxed those, and any hybrid's or VASP's values are single points. A positive binding is a gain. One that breaks or much stretches a bond of the slab counts as reacted, and is used only where no other was found, or where most clusters react. A cluster is heaped if an atom sits on top of others, or stands over 1.2 Å above one and clearly further from the slab, so an upright one counts. Any other is called flat, and can be tilted, puckered or even three-dimensional. Either may be a saddle. This method missed our own marks against measurements. In r²SCAN+rVV10, dimers' binding on metals had a median error of 47% (0.09 eV; always guessing the measured median gives 34%), too strong in 6 of 14, with the right sign in 10 of 11 changes over 0.1 eV. Lone atoms' binding, nearly all on metals, had a median error of 26% (0.53 eV; always guessing the measured median gives 15%), too strong in 21 of 26, with the right sign in 48 of 62 changes over 0.1 eV. Whether the flat cluster of six is the lower gave the observed wetting in 50 of 59 pairs, and wrongly said 'wets' in 9 and 'does not wet' in 0, while guessing that metals alone are wetted gets 50. No nitride, silica or passivated face was among these. The search can miss a form's lowest cluster, and the slab, its mesh or a sheet's cell can be too small. A search of twice the effort from another seed, on 25 random pairs whose surface mostly stays intact, ended over 0.1 eV lower for 8 of 129 structures and as much higher for 1 (by at most 1.2 eV, or 11% of that one's binding against free atoms). It found 6 forms that the first hadn't, and missed 3. With a denser mesh (and a metal one layer thicker) or a wider sheet, the binding per atom of 12 clusters of four against free atoms moved by at most 0.09 eV (2%). Heaped less flat moved by at most 0.11 eV (10% of its mean size), but for one case whose new search missed the lowest heap, by 2.0 eV."], "members": [{"member": "2 atoms", "note": "Its own record lists doubts.", "PBEsol": -0.37, "r²SCAN+rVV10": -0.31, "RPBE": -0.51}, {"member": "3 atoms", "note": "Its own record lists doubts.", "PBEsol": -0.41, "r²SCAN+rVV10": -0.35, "RPBE": -0.55}, {"member": "4 atoms", "note": "Its own record lists doubts.", "PBEsol": -0.46, "r²SCAN+rVV10": -0.41, "RPBE": -0.55}, {"member": "5 atoms", "note": "Its own record lists doubts.", "PBEsol": -0.5, "r²SCAN+rVV10": -0.45, "RPBE": -0.58}, {"member": "6 atoms", "note": "Its own record lists doubts.", "PBEsol": -0.54, "r²SCAN+rVV10": -0.49, "RPBE": -0.61}], "agreement": {"margin": 0.04, "all methods": {"on_each_member's_sign": {"agree": 5, "disagree": 0}, "on_each_pair's_order": {"agree": 4, "disagree": 0, "too_close_to_tell": 6}}, "r²SCAN+rVV10 against PBEsol": {"on_each_member's_sign": {"agree": 5, "disagree": 0}, "on_each_pair's_order": {"agree": 7, "disagree": 0, "too_close_to_tell": 3}, "mean_difference": 0.054, "mean_absolute_difference_as_percent_of_the_mean_size": 11.8, "mean_absolute_difference_in_changes_between_members_as_percent_of_their_mean_size": 7.0}, "RPBE against PBEsol": {"on_each_member's_sign": {"agree": 5, "disagree": 0}, "on_each_pair's_order": {"agree": 4, "disagree": 0, "too_close_to_tell": 6}, "mean_difference": -0.104, "mean_absolute_difference_as_percent_of_the_mean_size": 22.8, "mean_absolute_difference_in_changes_between_members_as_percent_of_their_mean_size": 46.5}}}]}